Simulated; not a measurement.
{"formula": "La2GaSi2", "space_group": "C2/m", "property": "plasma frequency and Fermi velocity", "method": {"name": "r²SCAN", "program": "The DFT code and BoltzTraP2 26.3.1", "known_error": "In our tests on 28 metals, its plasma frequencies missed the measured ones by 13% in the median and were mostly too high, most of all in the magnets Fe and FeSn, at 1.7 and 2.6 times the measured."}, "notes": ["BoltzTraP2 interpolated the bands from 5545 irreducible k-points. The sums over the Fermi surface are at 300 K, without spin–orbit coupling. The plasma frequency is Drude's, unscreened. All electrons are taken to have one mean free path λ, which isn't calculated. Correlations that make electrons heavier are left out."], "structure": {"cell": {"a": 11.328, "b": 4.228, "c": 10.85, "beta": 110.58}, "sites": [["La", "4i", 0.0886, 0, 0.41], ["La", "4i", 0.2996, 0, 0.857], ["Ga", "4i", 0.4409, 0, 0.1924], ["Si", "4i", 0.0452, 0, 0.9184], ["Si", "4i", 0.3439, 0, 0.3582]], "relaxed_in": "r²SCAN", "starting_structure": "a guess, made by putting other elements into a known structure and scaling its cell"}, "values": {"plasma_frequency_eV": 2.37, "rms_fermi_velocity_1e5_m_per_s": 4.18, "resistivity_times_mean_free_path_1e-16_ohm_m2": 38.6, "lowest_plasma_frequency_eV": 2.18, "highest_plasma_frequency_eV": 2.55, "resistivity_times_mean_free_path_along_best_axis_1e-16_ohm_m2": 32.5, "resistivity_times_mean_free_path_along_worst_axis_1e-16_ohm_m2": 46.1}, "ground_state": {"method": "r²SCAN", "program": "dft", "energy_above_hull_meV_per_atom": 36, "magnetic_order": "none"}, "notes_on_the_results": {"notes": ["The plasma frequency is 2.55 eV at 2° from [10−1], 2.37 along b and 2.18 along [101], with a root mean square of 2.37. On their own k-mesh, these sums have 0.30 states per eV and atom at the Fermi level.", "The resistivity times λ is 32.5 × 10⁻¹⁶ Ω m² along [10−1], 39.5 along b and 46.1 at 3° from [101], with a harmonic mean of 38.6."]}, "run_times": {"this_property": ["r²SCAN single point with band energies, 11 runs (10 atoms, 200 k-points): from 7 s (bands at 85 k-points) to 2.2 min (bands at 1,849 k-points) on 16 vCPUs, summing to 9.5 min.", "BoltzTraP2, band interpolation and Boltzmann transport, 4 runs (10 atoms, 5 bands): from 3 s (85 irreducible k-points) to 20 s (2,018 irreducible k-points) on 4 vCPUs (AMD EPYC), summing to 30 s.", "BoltzTraP2, band interpolation and Boltzmann transport (10 atoms, 5 bands, 5,545 irreducible k-points): 86 s on 32 vCPUs (AMD EPYC).", "Together these used 3.3 vCPU-hours."]}}